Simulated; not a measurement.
{"formula": "Sn5(PO4)6", "space_group": "R-3", "property": "dielectric response", "method": {"name": "r²SCAN perturbation theory, at 0 K", "program": "dft", "known_error": "In our tests against measurements, in r²SCAN, electronic permittivities of main-group and closed-shell compounds were typically 4% too high (65 crystals)."}, "notes": ["The indices and the reflectance, at normal incidence, hold well below the gap and above the vibrations, and the polarisability is by Clausius and Mossotti's relation. A single permittivity is a mean over directions, and the single index and the reflectance follow from the mean electronic permittivity. The principal indices are listed lowest first, and the birefringence is their spread.", "Tensors have x along a and y in the plane of a and b, and a Born tensor is that of the atom at its site's listed position, with a row for each direction of the field. An element's sites are numbered in the structure's order.", "The listed frequencies are harmonic, at Γ and transverse, with each degenerate set given once, and a negative one is imaginary. Stability away from Γ wasn't calculated.", "The values leave out spin–orbit coupling.", "The remaining notes are on the crystal's structure and ground state.", "The gap in r²SCAN is typically 20 to 30% too narrow, by our tests."], "caution": "Some of these results are doubtful; see the notes after them.", "structure": {"cell": {"a": 8.372, "c": 23.196}, "sites": [["Sn", "3a", 0, 0, 0], ["Sn", "6c", 0, 0, 0.1482], ["Sn", "6c", 0, 0, 0.3499], ["P", "18f", 0.0015, 0.2896, 0.7487], ["O", "18f", 0.0082, 0.8012, 0.1935], ["O", "18f", 0.0318, 0.1978, 0.0884], ["O", "18f", 0.0825, 0.225, 0.3999], ["O", "18f", 0.0874, 0.2294, 0.7008]], "relaxed_in": "r²SCAN", "starting_structure": "a guess, made by putting other elements into another crystal's structure, and relaxing or resizing it with learned potentials"}, "values": {"static_permittivity": null, "electronic_permittivity": 2.93, "ionic_permittivity": null, "refractive_index": 1.71, "principal_refractive_indices": [1.701, 1.701, 1.731], "birefringence": 0.03, "reflectance_below_the_gap": 0.069, "electronic_polarisability_Å3_per_formula_unit": 43.8, "static_permittivity_tensor": null, "electronic_permittivity_tensor": [[2.89, 0, 0], [0, 2.89, 0], [0, 0, 3.0]], "born_charges_e": [{"site": "Sn1", "mean": 3.44, "tensor": [[2.76, -0.13, 0], [0.13, 2.76, 0], [0, 0, 4.79]]}, {"site": "Sn2", "mean": 4.42, "tensor": [[3.98, -0.11, 0], [0.11, 3.98, 0], [0, 0, 5.32]]}, {"site": "Sn3", "mean": 4.41, "tensor": [[4.62, -0.4, 0], [0.4, 4.62, 0], [0, 0, 3.99]]}, {"site": "P", "mean": 3.83, "tensor": [[3.69, 0.57, 0.42], [-0.38, 4.13, -0.24], [0.32, 0, 3.67]]}, {"site": "O1", "mean": -1.84, "tensor": [[-1.15, 0.26, -0.51], [0.43, -1.87, 1.08], [-0.5, 0.89, -2.51]]}, {"site": "O2", "mean": -1.99, "tensor": [[-1.93, 1.05, -0.02], [1.13, -2.15, -0.05], [-0.09, 0.09, -1.91]]}, {"site": "O3", "mean": -1.75, "tensor": [[-1.6, 0.68, 0.34], [0.81, -2.38, -0.64], [0.42, -0.72, -1.28]]}, {"site": "O4", "mean": -1.76, "tensor": [[-1.52, 0.27, 0.47], [0.45, -1.88, -0.58], [0.57, -0.47, -1.87]]}], "infrared_active_frequencies_cm-1": [-38, 48, 108, 118, 148, 165, 182, 207, 217, 221, 253, 268, 294, 297, 341, 353, 387, 418, 432, 453, 540, 560, 571, 576, 612, 637, 955, 1019, 1024, 1042, 1084, 1100, 1178, 1207], "permittivity_that_each_adds": null, "other_optical_frequencies_cm-1": [79, 110, 123, 136, 158, 165, 177, 194, 214, 229, 244, 285, 299, 320, 363, 375, 408, 425, 446, 451, 539, 560, 586, 593, 629, 660, 960, 1021, 1029, 1044, 1081, 1098, 1114, 1214], "highest_polar_longitudinal_frequency_cm-1": 1250}, "ground_state": {"method": "r²SCAN", "program": "dft", "energy_above_hull_meV_per_atom": 0, "magnetic_order": "none"}, "notes_on_the_results": {"notes": ["The static permittivity is too unsure to count as a result. A vibration at Γ is imaginary, at 38i cm⁻¹, so in r²SCAN the crystal would distort, unless zero-point motion or heat holds it. The ions' response holds only at a minimum. Moving the atoms along the vibration at 38i cm⁻¹ would lower the space group to R3. From the electrons and the real vibrations alone, the static permittivity would be 10.2 in the plane of a and b and 6.69 along c, with a mean of 9.03. That leaves out a polar vibration that came out imaginary or at zero, so a real crystal's value may be far higher for a field along that vibration's dipole.", "The lowest optical vibration's kinetic energy is 83% Sn and 13% O, and the highest one's 64% O and 36% P.", "By site, the lowest vibration's kinetic energy is 75% Sn1.", "The structure's symmetry forbids piezoelectricity."]}, "run_times": {"this_property": ["r²SCAN DFPT Γ-point phonons, permittivity and Born charges with their ground state (35 atoms, 25 k-points, further k-points of its own for the field's response): 94 s on 16 vCPUs (Intel Xeon)."]}}